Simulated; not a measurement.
{"series": "Light impurities in TiC, at C vacancies", "what_changes": "the guest", "about": "These values are gathered from the members' own records, and the series may have further members that aren't given here. A pair of members is compared in the methods that have both. The methods disagree on it if two put it in opposite orders, each by more than any stated margin, and it's otherwise too close to tell if one is within that margin. Signs are counted likewise. A percentage is null where the mean size is within the margin. Agreement between methods doesn't show that they're right.", "quantities": [{"quantity": "the static solution energy from the guest's element, with the removed atom going to its own pure element, in eV", "methods_and_checks": ["Calculated in VASP, in an ideal crystal, at r²SCAN's structures, which began from learned potentials' searches. The other methods are single points. We found no sound measurement for this sort of guest and host, so these values are unchecked."], "members": [{"member": "H", "note": "The guest's element is taken as H₂ gas.", "r²SCAN": -0.14, "r²SCAN+rVV10": -0.11, "PBEsol": -0.38, "RPBE": -0.2}, {"member": "He", "note": "The guest's element is taken as He gas.", "r²SCAN": 2.77, "r²SCAN+rVV10": 2.86, "PBEsol": 2.57, "RPBE": 2.56}, {"member": "B", "note": "The guest's element is taken as α-rhombohedral B.", "r²SCAN": 1.33, "r²SCAN+rVV10": 1.33, "PBEsol": 1.14, "RPBE": 1.13}, {"member": "N", "note": "The guest's element is taken as N₂ gas. In the lowest interstitial at least one of the host's atoms has left its own site, which may take a high barrier. The values assume that such an atom stays near, though it may go off altogether and leave the guest with a vacancy. By the quicker settings, the guest in the undisturbed crystal lies about 2.7 eV higher, and would have a higher solution energy, a stronger binding to vacancies and perhaps a lower barrier, by up to that much. Its own record lists a doubt.", "r²SCAN": -2.22, "r²SCAN+rVV10": -2.37, "PBEsol": -2.35, "RPBE": -1.64}, {"member": "O", "note": "The guest's element is taken as O₂ gas.", "r²SCAN": -4.49, "r²SCAN+rVV10": -4.6, "PBEsol": -4.38, "RPBE": -3.8}, {"member": "F", "note": "The guest's element is taken as F₂ gas.", "r²SCAN": -3.79, "r²SCAN+rVV10": -3.83, "PBEsol": -3.4, "RPBE": -3.17}, {"member": "P", "note": "The guest's element is taken as P₂ gas, which is not its standard state. In the lowest interstitial at least one of the host's atoms has left its own site, which may take a high barrier. The values assume that such an atom stays near, though it may go off altogether and leave the guest with a vacancy. By the quicker settings, the guest in the undisturbed crystal lies about 0.7 eV higher, and would have a higher solution energy, a stronger binding to vacancies and perhaps a lower barrier, by up to that much. Its own record lists a doubt.", "r²SCAN": 0.11, "r²SCAN+rVV10": -0.05, "PBEsol": -0.21, "RPBE": 0.35}, {"member": "S", "note": "The guest's element is taken as S₂ gas, which is not its standard state. In the lowest interstitial at least one of the host's atoms has left its own site, which may take a high barrier. The values assume that such an atom stays near, though it may go off altogether and leave the guest with a vacancy. By the quicker settings, the guest in the undisturbed crystal lies about 3.9 eV higher, and would have a higher solution energy, a stronger binding to vacancies and perhaps a lower barrier, by up to that much. Its own record lists a doubt.", "r²SCAN": -0.89, "r²SCAN+rVV10": -1.06, "PBEsol": -1.12, "RPBE": -0.48}, {"member": "Cl", "note": "The guest's element is taken as Cl₂ gas. In the lowest interstitial at least one of the host's atoms has left its own site, which may take a high barrier. The values assume that such an atom stays near, though it may go off altogether and leave the guest with a vacancy. Its own record lists a doubt.", "r²SCAN": 0.37, "r²SCAN+rVV10": 0.22, "PBEsol": 0.35, "RPBE": 0.91}, {"member": "Ar", "note": "The guest's element is taken as Ar gas. In the lowest interstitial at least one of the host's atoms has left its own site, which may take a high barrier. The values assume that such an atom stays near, though it may go off altogether and leave the guest with a vacancy. Its own record lists a doubt.", "r²SCAN": 6.21, "r²SCAN+rVV10": 6.1, "PBEsol": 5.97, "RPBE": 6.55}, {"member": "Br", "note": "The guest's element is taken as Br₂ gas, which is not its standard state. In the lowest interstitial at least one of the host's atoms has left its own site, which may take a high barrier. The values assume that such an atom stays near, though it may go off altogether and leave the guest with a vacancy. Its own record lists a doubt.", "r²SCAN": 2.63, "r²SCAN+rVV10": 2.48, "PBEsol": 2.45, "RPBE": 3.04}, {"member": "I", "note": "The guest's element is taken as I₂ gas, which is not its standard state. In the lowest interstitial at least one of the host's atoms has left its own site, which may take a high barrier. The values assume that such an atom stays near, though it may go off altogether and leave the guest with a vacancy. Its own record lists a doubt.", "r²SCAN": 6.61, "r²SCAN+rVV10": 6.43, "PBEsol": 6.08, "RPBE": 6.61}], "agreement": {"margin": 0.03, "all methods": {"on_each_member's_sign": {"agree": 11, "disagree": 1}, "on_each_pair's_order": {"agree": 65, "disagree": 1}}, "r²SCAN+rVV10 against r²SCAN": {"on_each_member's_sign": {"agree": 11, "disagree": 1}, "on_each_pair's_order": {"agree": 66, "disagree": 0}, "mean_difference": -0.0917, "mean_absolute_difference_as_percent_of_the_mean_size": 4.2, "mean_absolute_difference_in_changes_between_members_as_percent_of_their_mean_size": 2.5}, "PBEsol against r²SCAN": {"on_each_member's_sign": {"agree": 11, "disagree": 1}, "on_each_pair's_order": {"agree": 66, "disagree": 0}, "mean_difference": -0.148, "mean_absolute_difference_as_percent_of_the_mean_size": 8.8, "mean_absolute_difference_in_changes_between_members_as_percent_of_their_mean_size": 6.0}, "RPBE against r²SCAN": {"on_each_member's_sign": {"agree": 12, "disagree": 0}, "on_each_pair's_order": {"agree": 65, "disagree": 1}, "mean_difference": 0.28, "mean_absolute_difference_as_percent_of_the_mean_size": 13.6, "mean_absolute_difference_in_changes_between_members_as_percent_of_their_mean_size": 9.3}}}, {"quantity": "the static binding energy of an interstitial guest to the vacancy, positive where they attract, in eV", "methods_and_checks": ["Calculated in VASP, in an ideal crystal, at r²SCAN's structures, which began from learned potentials' searches. The other methods are single points. We found no sound measurement for this sort of guest and host, so these values are unchecked."], "members": [{"member": "H", "r²SCAN": 1.94, "r²SCAN+rVV10": 1.97, "PBEsol": 1.88, "RPBE": 1.79}, {"member": "He", "r²SCAN": 3.0, "r²SCAN+rVV10": 3.09, "PBEsol": 2.61, "RPBE": 2.54}, {"member": "B", "r²SCAN": 1.48, "r²SCAN+rVV10": 1.57, "PBEsol": 1.26, "RPBE": 1.15}, {"member": "N", "note": "In the lowest interstitial at least one of the host's atoms has left its own site, which may take a high barrier. The values assume that such an atom stays near, though it may go off altogether and leave the guest with a vacancy. By the quicker settings, the guest in the undisturbed crystal lies about 2.7 eV higher, and would have a higher solution energy, a stronger binding to vacancies and perhaps a lower barrier, by up to that much. Its own record lists a doubt.", "r²SCAN": 4.2, "r²SCAN+rVV10": 4.32, "PBEsol": 3.73, "RPBE": 3.57}, {"member": "O", "r²SCAN": 4.19, "r²SCAN+rVV10": 4.32, "PBEsol": 3.77, "RPBE": 3.56}, {"member": "F", "r²SCAN": 3.74, "r²SCAN+rVV10": 3.86, "PBEsol": 3.28, "RPBE": 3.12}, {"member": "P", "note": "In the lowest interstitial at least one of the host's atoms has left its own site, which may take a high barrier. The values assume that such an atom stays near, though it may go off altogether and leave the guest with a vacancy. By the quicker settings, the guest in the undisturbed crystal lies about 0.7 eV higher, and would have a higher solution energy, a stronger binding to vacancies and perhaps a lower barrier, by up to that much. Its own record lists a doubt.", "r²SCAN": 3.99, "r²SCAN+rVV10": 4.1, "PBEsol": 3.54, "RPBE": 3.38}, {"member": "S", "note": "In the lowest interstitial at least one of the host's atoms has left its own site, which may take a high barrier. The values assume that such an atom stays near, though it may go off altogether and leave the guest with a vacancy. By the quicker settings, the guest in the undisturbed crystal lies about 3.9 eV higher, and would have a higher solution energy, a stronger binding to vacancies and perhaps a lower barrier, by up to that much. Its own record lists a doubt.", "r²SCAN": 4.21, "r²SCAN+rVV10": 4.33, "PBEsol": 3.72, "RPBE": 3.56}, {"member": "Cl", "note": "In the lowest interstitial at least one of the host's atoms has left its own site, which may take a high barrier. The values assume that such an atom stays near, though it may go off altogether and leave the guest with a vacancy. Its own record lists a doubt.", "r²SCAN": 4.18, "r²SCAN+rVV10": 4.3, "PBEsol": 3.66, "RPBE": 3.5}, {"member": "Ar", "note": "In the lowest interstitial at least one of the host's atoms has left its own site, which may take a high barrier. The values assume that such an atom stays near, though it may go off altogether and leave the guest with a vacancy. Its own record lists a doubt.", "r²SCAN": 4.03, "r²SCAN+rVV10": 4.16, "PBEsol": 3.56, "RPBE": 3.35}, {"member": "Br", "note": "In the lowest interstitial at least one of the host's atoms has left its own site, which may take a high barrier. The values assume that such an atom stays near, though it may go off altogether and leave the guest with a vacancy. Its own record lists a doubt.", "r²SCAN": 4.11, "r²SCAN+rVV10": 4.24, "PBEsol": 3.59, "RPBE": 3.44}, {"member": "I", "note": "In the lowest interstitial at least one of the host's atoms has left its own site, which may take a high barrier. The values assume that such an atom stays near, though it may go off altogether and leave the guest with a vacancy. Its own record lists a doubt.", "r²SCAN": 4.0, "r²SCAN+rVV10": 4.13, "PBEsol": 3.46, "RPBE": 3.33}], "agreement": {"margin": 0.03, "all methods": {"on_each_member's_sign": {"agree": 12, "disagree": 0}, "on_each_pair's_order": {"agree": 56, "disagree": 0, "too_close_to_tell": 10}}, "r²SCAN+rVV10 against r²SCAN": {"on_each_member's_sign": {"agree": 12, "disagree": 0}, "on_each_pair's_order": {"agree": 58, "disagree": 0, "too_close_to_tell": 8}, "mean_difference": 0.11, "mean_absolute_difference_as_percent_of_the_mean_size": 3.1, "mean_absolute_difference_in_changes_between_members_as_percent_of_their_mean_size": 3.0}, "PBEsol against r²SCAN": {"on_each_member's_sign": {"agree": 12, "disagree": 0}, "on_each_pair's_order": {"agree": 56, "disagree": 0, "too_close_to_tell": 10}, "mean_difference": -0.418, "mean_absolute_difference_as_percent_of_the_mean_size": 11.6, "mean_absolute_difference_in_changes_between_members_as_percent_of_their_mean_size": 15.2}, "RPBE against r²SCAN": {"on_each_member's_sign": {"agree": 12, "disagree": 0}, "on_each_pair's_order": {"agree": 57, "disagree": 0, "too_close_to_tell": 9}, "mean_difference": -0.565, "mean_absolute_difference_as_percent_of_the_mean_size": 15.7, "mean_absolute_difference_in_changes_between_members_as_percent_of_their_mean_size": 17.7}}}]}